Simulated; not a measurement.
{"formula": "Fr2NbBr5Cl", "space_group": "I4mm", "property": "relaxed structure and formation energy", "method": {"name": "r²SCAN+rVV10", "program": "dft", "known_error": "On compounds with a large volume per atom in our tests, it missed measured formation enthalpies by 0.06 eV per atom and volumes by 1.7% on average."}, "notes": ["A learned potential took the relaxation's first steps, and DFT finished it. No distortion of lower symmetry was looked for, except any that an order of spins or orbitals brings, so the crystal may be unstable against one.", "The values with spin–orbit coupling rest on a further run, with no atom moved and the spins started along c. All the others leave it out.", "The hull is built from a list of measured and predicted phases of these elements, in the same method. Most of those were relaxed by a learned potential and then loosely by DFT, which in a few left the potential's cell as it was.", "A label such as Br1 counts that element's sites, in the structure's order.", "Our list of phases has no other structure of this formula, so none was compared.", "Nearly all the compounds of Fr from which the hull is built are copies of like elements' compounds, so a missing competing phase is likelier than usual.", "Francium has no stable isotope, so this crystal is radioactive.", "Its gap is called direct or indirect in the zone of the magnetic cell, which is twice as large as the crystal's primitive cell and folds its bands.", "Without a U, the gap in r²SCAN+rVV10 of a compound with moments on an open d shell can be several times too narrow.", "r²SCAN+rVV10 can choose the wrong magnetic order, or give one to a crystal that really has none."], "values": {"formation_energy_eV_per_atom": -1.643, "energy_above_hull_meV_per_atom": 1, "band_gap_eV": 0.42, "gap_is_direct": true, "least_direct_gap_eV": 0.42, "density_g_per_cm3": 5.18, "volume_Å3_per_atom": 34.7, "magnetic_order": "antiferromagnetic", "kind_of_order_is_decided_in_this_method": true, "net_moment_μB_per_formula_unit": 0.0, "formation_energy_with_spin_orbit_eV_per_atom": -1.641, "band_gap_with_spin_orbit_eV": 0.41, "dimensions_of_bonding": 3, "is_polar": true, "nearest_neighbours_Å": {"Nb–Cl": 2.38, "Nb–Br": 2.56, "Fr–Br": 3.78}, "neighbours": {"Fr": "10 Br (8 at 3.78 and 2 at 3.87 Å) and 2 Cl at 3.87 Å [FrBr₁₀Cl₂ cuboctahedron]", "Nb": "1 Cl at 2.38 Å and 5 Br (1 at 2.56 and 4 at 2.61 Å) [NbClBr₅ octahedron]", "Br1": "1 Nb at 2.56 Å and 4 Fr at 3.87 Å", "Br2": "1 Nb at 2.61 Å and 4 Fr at 3.78 Å", "Cl": "1 Nb at 2.38 Å and 4 Fr at 3.87 Å"}, "lowest_mixture_of_other_formulas": [{"formula": "Fr2NbBr6", "space_group": "Fm-3m", "share_of_atoms": 0.5, "formation_energy_eV_per_atom": -1.566, "structure_is_by_analogy": true}, {"formula": "Fr2NbBr4Cl2", "space_group": "I4/mmm", "share_of_atoms": 0.5, "formation_energy_eV_per_atom": -1.72, "structure_is_by_analogy": true}], "energy_above_that_mixture_meV_per_atom": 1}, "structure": {"cell": {"a": 7.738, "c": 10.433}, "sites": [["Fr", "4b", 0, 0.5, 0], ["Nb", "2a", 0, 0, 0.2483], ["Br", "2a", 0, 0, 0.4934], ["Br", "8c", 0.2383, 0.2383, 0.25], ["Cl", "2a", 0, 0, 0.02]], "relaxed_in": "r²SCAN+rVV10", "before_relaxation": {"source": "a guess, made by putting other elements into another crystal's structure, with its cell estimated from like compounds, by learned potentials and a fit to DFT's volumes", "space_group": "I4mm", "cell": {"a": 7.714, "c": 10.759}, "sites": [["Fr", "4b", 0, 0.5, 0], ["Nb", "2a", 0, 0, 0.2472], ["Br", "2a", 0, 0, 0.489], ["Br", "8c", 0.2397, 0.2397, 0.2487], ["Cl", "2a", 0, 0, 0.0207]]}}, "notes_on_the_results": {"notes": ["The formation energy is relative to bcc Fr (a calculated form, as the solid has never been made), bcc Nb, solid Br₂ and Cl₂ molecules.", "The relaxed crystal is itself among the listed phases, one built by analogy with a form of Cs₂NbBr₅Cl."]}, "run_times": {"relaxation_and_ground_state": ["The learned potential PET-MAD, first guess at the structure, which DFT may not use (9 atoms): 14 s on 4 vCPUs (Intel Xeon).", "r²SCAN+rVV10 single point, 7 runs: from 11 s (9 atoms, 75 k-points, light settings) to 50 s (9 atoms, 5×5×5 k-mesh, spin-polarised) on 4 vCPUs, summing to 4.4 min.", "r²SCAN+rVV10 single point, 2 runs (18 atoms, spin-polarised): 26 s (32 k-points, light settings) and 52 s (64 k-points) on 16 vCPUs (Intel Xeon).", "r²SCAN+rVV10 relaxation (9 atoms, 75 k-points, spin-polarised, 7 steps): 86 s on 16 vCPUs (Intel Xeon).", "r²SCAN+rVV10 single point with band energies, 3 runs (18 atoms, spin-polarised): from 37 s (64 k-points, bands at 13 k-points) to 2.8 min (64 k-points, bands at 58 k-points) on 16 vCPUs, summing to 4.2 min.", "r²SCAN+rVV10+SOC single point with band energies (18 atoms, 32 k-points, bands at 9 k-points): 3.2 min on 16 vCPUs (Intel Xeon).", "Together these used 3.0 vCPU-hours."]}}